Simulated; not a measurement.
{"title": "N dissolved in Ru₂Al₃, between its sites and at its vacancies", "series": ["Light impurities in Ru₂Al₃, at Al vacancies", "Light impurities in Ru₂Al₃, at Ru vacancies", "Light impurities in Ru₂Al₃, between the sites", "N in intermetallic compounds, at vacancies", "N in intermetallic compounds, between the sites"], "method": "Plane-wave PAW DFT in VASP 6.6.1, in a neutral periodic cell of the ideal crystal, of fixed size, with no spin–orbit coupling. The supercells have no spin, though PBEsol tested the guest's main structures for a moment. The learned potentials PET-MAD-S 1.6 and PET-OMat-S 1.0 proposed structures and shaped the optimiser's steps, and give none of the values. r²SCAN relaxed them with quicker settings: a coarse 2×2×2 k-mesh, a smearing of 0.2 eV, a cutoff of 400 eV, and softer PAW datasets, some with fewer semicore shells. Those also gave the guest's force constants, by central differences with the host held still. Its final energies are single points at 500 eV, with the recommended or harder datasets, on a 5×5×5 mesh in the coarse mesh's density (Harris's energy), extrapolated from a smearing of 0.1 eV to none. For those each structure was given any symmetry that it had within 0.1 Å, and stretched to those datasets' lattice, which was relaxed at 800 eV. r²SCAN+rVV10, PBEsol and RPBE gave single points at those structures on the coarse mesh, stretched to each one's own lattice (for r²SCAN+rVV10 only to first order, by the pressure), and take r²SCAN's correction for the mesh and its force constants. Each relaxed its own gases and elements.", "search": "Each potential relaxed the guest from starts all over the crystal and within 2.8 Å of each vacancy, and shook the lowest forms. Forms with a neighbour of another element in the vacancy, and the guest at that neighbour's site, were also sought. r²SCAN screened the unlike low ones by single points, and relaxed the likeliest. A lower form can be missed, and the guest meets no other defect or guest. Twenty random cases were searched again, harder and from another seed but with the same potentials. They gave no lower interstitial, and one trap that was 0.04 eV lower. ", "definitions": "A solution energy is that of putting one guest atom in the crystal, in the lowest form found, and is positive where that costs energy. It's static unless it has the zero-point energies, of the guest and the gas alone. At a vacancy the guest may take the empty site or lie beside it, and the removed atom joins its own pure element (face-centred cubic Al; hexagonal close-packed Ru), so those energies are lower in a crystal that is poor in that element, and the sites are not for one equilibrium. A binding energy is that gained when an interstitial guest meets a vacancy that is already there. A solubility is the guests per host atom in equilibrium with 1 bar of each named gas, for an ideal gas and guests that don't meet. Above about −2 it only says how far the guest's activity must fall for the solution to be dilute, and any compound that the guest forms with the host would cap it. Values at a temperature count the guest's own harmonic vibrations and its equivalent places, but not the host's vibrations, expansion, melting or changes of phase, which can be worth a decade or two. A relaxation volume is the defect's swelling of the crystal at a fixed shape: the rise in the cell's pressure times its volume, over the bulk modulus for an even scaling of the perfect crystal. A free crystal's can differ much where the crystal is anisotropic or its atoms shift under pressure, and a small one even in sign. The strain energy is roughly what the even swelling would release, and hasn't been taken off.", "known_errors": "We found no sound measurement for this sort of guest and host, so these values are unchecked. In tests, a still finer mesh moved solution and binding energies by up to 0.07 eV (6%) in eight cases, harder datasets at 600 eV by up to 0.04 eV (1%) in six, and a self-consistent density moved five solution energies by up to 0.03 eV (1%). Seventeen metals' vacancies were within 3% of a second program's. The fine mesh's own correction can be 0.6 eV (20 to 60%), so the other methods, which borrow it, aren't wholly independent. The cell's size wasn't tested. Relaxation volumes come from the coarse mesh, and were up to 12% off for five interstitials, and probably about 20% for copper's vacancy, though one doubtful test gave 50%.", "host": {"name": "Ru₂Al₃", "structure": "Os₂Al₃ type", "space_group": "I4/mmm (139)", "r²SCAN lattice constants, Å": [3.077, 3.077, 14.277], "r²SCAN bulk modulus, under a uniform stretch with no relaxation, GPa": 199, "supercell": "125 sites, about 13 Å or more from their images", "formation energy, eV per atom": {"r²SCAN": -0.78, "r²SCAN+rVV10": -0.76, "PBEsol": -0.67, "RPBE": -0.68}, "r²SCAN mean Bader charges, e": {"Ru": -2.85, "Al": 1.9}}, "forms": {"as an interstitial": {"solution energy, eV": {"from N₂ gas": {"static": {"r²SCAN": 0.38, "r²SCAN+rVV10": 0.25, "PBEsol": 0.24, "RPBE": 0.9}, "with zero-point energies": {"r²SCAN": 0.42, "r²SCAN+rVV10": 0.28, "PBEsol": 0.27, "RPBE": 0.94}}, "from NH₃, leaving H₂": {"static": {"r²SCAN": 1.38, "r²SCAN+rVV10": 1.25, "PBEsol": 1.47, "RPBE": 1.72}, "with zero-point energies": {"r²SCAN": 0.97, "r²SCAN+rVV10": 0.84, "PBEsol": 1.07, "RPBE": 1.32}}}, "agreement": "r²SCAN, r²SCAN+rVV10, PBEsol and RPBE put the static solution energy from N₂ gas from 0.24 to 0.90 eV, a spread of 174% of r²SCAN's value.", "log₁₀ of the solubility in this form": {"under N₂": {"100 °C": {"r²SCAN": -10.3, "r²SCAN+rVV10": -8.5, "PBEsol": -8.3, "RPBE": -17.3}, "400 °C": {"r²SCAN": -7.9, "r²SCAN+rVV10": -6.9, "PBEsol": -6.8, "RPBE": -11.8}, "800 °C": {"r²SCAN": -6.8, "r²SCAN+rVV10": -6.1, "PBEsol": -6.1, "RPBE": -9.2}}, "under NH₃ and H₂": {"100 °C": {"r²SCAN": -13.5, "r²SCAN+rVV10": -11.8, "PBEsol": -14.9, "RPBE": -18.4}, "400 °C": {"r²SCAN": -7.2, "r²SCAN+rVV10": -6.2, "PBEsol": -7.9, "RPBE": -9.9}, "800 °C": {"r²SCAN": -4.0, "r²SCAN+rVV10": -3.4, "PBEsol": -4.5, "RPBE": -5.7}}}, "r²SCAN's lowest form": {"form": "The guest lies 1.54 Å from the nearest site, which is one of Al.", "guest's nearest atoms' distances, Å": {"Al": [1.85, 1.85], "Ru": [2.15, 2.15, 2.15, 2.15]}, "guest's Bader charge, e": -1.72, "guest's Bader volume, Å³": 9.9, "quanta of the guest's vibrations, meV": [64, 65, 88], "relaxation volume, Å³": 6.6, "strain energy of the fixed cell, eV": 0.02, "atoms around the guest (x y z from it, Å)": "Al 0.00 1.85 0.00; Al 0.00 -1.85 0.00; Ru -1.52 0.00 -1.52; Ru 1.52 0.00 -1.52; Ru -1.52 0.00 1.52; Ru 1.52 0.00 1.52; Al 0.00 1.60 -2.81; Al 0.00 -1.60 -2.81; Al 0.00 1.60 2.81; Al 0.00 -1.60 2.81; Al -3.08 1.57 0.00; Al 3.08 1.57 0.00; Al -3.08 -1.57 0.00; Al 3.08 -1.57 0.00"}}, "at the Al vacancy": {"site": "Al has 2 kinds of site, and its lowest vacancy found is on the Wyckoff site 4e with or without the guest.", "lone vacancy's formation energy, eV": {"r²SCAN": 3.29, "r²SCAN+rVV10": 3.36, "PBEsol": 3.15, "RPBE": 2.9}, "solution energy, with the making of the vacancy, eV": {"from N₂ gas": {"static": {"r²SCAN": 2.99, "r²SCAN+rVV10": 2.89, "PBEsol": 2.53, "RPBE": 3.1}, "with zero-point energies": {"r²SCAN": 3.0, "r²SCAN+rVV10": 2.9, "PBEsol": 2.54, "RPBE": 3.12}}, "from NH₃, leaving H₂": {"static": {"r²SCAN": 3.98, "r²SCAN+rVV10": 3.89, "PBEsol": 3.76, "RPBE": 3.92}, "with zero-point energies": {"r²SCAN": 3.55, "r²SCAN+rVV10": 3.46, "PBEsol": 3.34, "RPBE": 3.51}}}, "binding energy, eV": {"static": {"r²SCAN": 0.69, "r²SCAN+rVV10": 0.72, "PBEsol": 0.86, "RPBE": 0.7}, "with zero-point energies": {"r²SCAN": 0.71, "r²SCAN+rVV10": 0.74, "PBEsol": 0.88, "RPBE": 0.72}}, "agreement": "r²SCAN, r²SCAN+rVV10, PBEsol and RPBE put the static binding energy from 0.69 to 0.86 eV, a spread of 25% of r²SCAN's value.", "log₁₀ of the vacancies per host atom that would trap half of the guests": {"100 °C": {"r²SCAN": -10.0, "r²SCAN+rVV10": -10.4, "PBEsol": -12.4, "RPBE": -10.2}, "400 °C": {"r²SCAN": -5.8, "r²SCAN+rVV10": -6.1, "PBEsol": -7.1, "RPBE": -5.9}, "800 °C": {"r²SCAN": -3.9, "r²SCAN+rVV10": -4.0, "PBEsol": -4.7, "RPBE": -3.9}}, "in r²SCAN": {"form": "The guest lies 1.07 Å from the nearest site, which is one of Al. Site with no atom of its own within 0.7 Å: Al (1.1 Å from the guest).", "guest's nearest atoms' distances, Å": {"Al": [1.97], "Ru": [2.05, 2.05, 2.05, 2.05]}, "guest's Bader charge, e": -1.28, "guest's Bader volume, Å³": 10.0, "quanta of the guest's vibrations, meV": [54, 61, 61], "relaxation volume, Å³": -2.1, "strain energy of the fixed cell, eV": 0.0, "atoms around the guest (x y z from it, Å)": "Al 0.00 0.00 1.97; Ru 1.44 -1.44 0.13; Ru -1.44 -1.44 0.13; Ru 1.44 1.44 0.13; Ru -1.44 1.44 0.13; Al 3.12 0.00 -1.11; Al -3.12 0.00 -1.11; Al 0.00 -3.12 -1.11; Al 0.00 3.12 -1.11; Al -1.47 1.47 -2.67; Al 1.47 1.47 -2.67; Al -1.47 -1.47 -2.67; Al 1.47 -1.47 -2.67"}}, "at the Ru vacancy": {"lone vacancy's formation energy, eV": {"r²SCAN": 2.67, "r²SCAN+rVV10": 2.72, "PBEsol": 2.42, "RPBE": 2.34}, "solution energy, with the making of the vacancy, eV": {"from N₂ gas": {"static": {"r²SCAN": 1.94, "r²SCAN+rVV10": 1.86, "PBEsol": 1.64, "RPBE": 2.11}, "with zero-point energies": {"r²SCAN": 1.96, "r²SCAN+rVV10": 1.89, "PBEsol": 1.67, "RPBE": 2.14}}, "from NH₃, leaving H₂": {"static": {"r²SCAN": 2.93, "r²SCAN+rVV10": 2.86, "PBEsol": 2.87, "RPBE": 2.93}, "with zero-point energies": {"r²SCAN": 2.51, "r²SCAN+rVV10": 2.45, "PBEsol": 2.46, "RPBE": 2.53}}}, "binding energy, eV": {"static": {"r²SCAN": 1.11, "r²SCAN+rVV10": 1.11, "PBEsol": 1.02, "RPBE": 1.13}, "with zero-point energies": {"r²SCAN": 1.12, "r²SCAN+rVV10": 1.12, "PBEsol": 1.03, "RPBE": 1.13}}, "agreement": "r²SCAN, r²SCAN+rVV10, PBEsol and RPBE put the static binding energy from 1.02 to 1.13 eV, a spread of 10% of r²SCAN's value.", "log₁₀ of the vacancies per host atom that would trap half of the guests": {"100 °C": {"r²SCAN": -15.5, "r²SCAN+rVV10": -15.5, "PBEsol": -14.3, "RPBE": -15.7}, "400 °C": {"r²SCAN": -8.8, "r²SCAN+rVV10": -8.8, "PBEsol": -8.1, "RPBE": -8.9}, "800 °C": {"r²SCAN": -5.7, "r²SCAN+rVV10": -5.7, "PBEsol": -5.2, "RPBE": -5.8}}, "in r²SCAN": {"form": "The guest lies 1.28 Å from the nearest site, which is one of Ru. Site with no atom of its own within 0.7 Å: Ru (1.3 Å from the guest).", "guest's nearest atoms' distances, Å": {"Al": [1.84, 1.96, 1.96, 1.96, 1.96]}, "guest's Bader charge, e": -2.56, "guest's Bader volume, Å³": 14.9, "quanta of the guest's vibrations, meV": [67, 67, 72], "relaxation volume, Å³": 1.3, "strain energy of the fixed cell, eV": 0.0, "atoms around the guest (x y z from it, Å)": "Al 0.00 0.00 1.84; Al 1.38 -1.38 -0.16; Al -1.38 -1.38 -0.16; Al 1.38 1.38 -0.16; Al -1.38 1.38 -0.16; Ru 3.12 0.00 -1.35; Ru -3.12 0.00 -1.35; Ru 0.00 -3.12 -1.35; Ru 0.00 3.12 -1.35; Al 0.00 3.03 1.58; Al -3.03 0.00 1.58; Al 3.03 0.00 1.58; Al 0.00 -3.03 1.58"}}}, "run_times": ["a perfect crystal, relaxed in r²SCAN in VASP, 4 runs (1 to 5 atoms): 50 to 1,360 s each on 32 vCPUs (AMD EPYC).", "a perfect crystal, relaxed in PBEsol in VASP, 3 runs (1 to 5 atoms): 27 to 375 s each on 32 vCPUs (AMD EPYC).", "a perfect crystal, relaxed in RPBE in VASP, 3 runs (1 to 5 atoms): 27 to 685 s each on 32 vCPUs (AMD EPYC).", "a perfect crystal, relaxed in r²SCAN+rVV10 in VASP, 3 runs (1 to 5 atoms): 52 to 811 s each on 32 vCPUs (AMD EPYC, Intel Xeon).", "a reference gas, relaxed in r²SCAN in VASP, with its vibrations, 3 runs (2 to 4 atoms): 197 to 542 s each on 16 vCPUs (AMD EPYC).", "a reference gas, relaxed in PBEsol in VASP, with its vibrations, 3 runs (2 to 4 atoms): 131 to 211 s each on 16 vCPUs (AMD EPYC).", "a reference gas, relaxed in RPBE in VASP, with its vibrations, 3 runs (2 to 4 atoms): 90 to 210 s each on 16 vCPUs (AMD EPYC).", "a reference gas, relaxed in r²SCAN+rVV10 in VASP, with its vibrations, 3 runs (2 to 4 atoms): 550 to 1,448 s each on 16 vCPUs (AMD EPYC).", "single points in r²SCAN and r²SCAN+rVV10 in VASP, with Bader charges by critic2, and r²SCAN's levels on the fine mesh, 9 runs (124 to 126 atoms): 1,997 to 7,654 s each on 32 vCPUs (AMD EPYC, Intel Xeon).", "a PBEsol single point in VASP, on the coarse mesh, 9 runs (124 to 126 atoms): 639 to 1,013 s each on 16 vCPUs (AMD EPYC, Intel Xeon).", "a RPBE single point in VASP, on the coarse mesh, 9 runs (124 to 126 atoms): 545 to 1,156 s each on 16 vCPUs (AMD EPYC, Intel Xeon).", "a search for forms and paths with the learned potential PET-MAD-S 1.6, which only proposes structures (126 atoms): 908 s on 8 vCPUs (AMD EPYC).", "a search for forms and paths with the learned potential PET-OMat-S 1.0, which only proposes structures (126 atoms): 604 s on 8 vCPUs (AMD EPYC).", "the choice of the next runs, with any further paths from the learned potential PET-MAD-S 1.6, 4 runs: 1 to 3 s each on 4 vCPUs (AMD EPYC, Intel Xeon).", "a r²SCAN single point in VASP, to screen a proposed structure, 31 runs (124 to 126 atoms): 473 to 1,940 s each on 16 vCPUs (AMD EPYC, Intel Xeon).", "a r²SCAN relaxation in VASP, with the guest's force constants, 3 runs (125 to 126 atoms): 1,605 to 2,679 s each on 32 vCPUs (AMD EPYC, Intel Xeon).", "a r²SCAN search for a saddle in VASP, with the guest's force constants and a descent to its ends, 3 runs (126 atoms): 3,694 to 6,799 s each on 32 vCPUs (AMD EPYC).", "PBEsol single points in VASP, with and without spin, 4 runs (125 to 126 atoms): 1,284 to 2,021 s each on 16 vCPUs (AMD EPYC, Intel Xeon).", "a search for single sites' forms with the learned potential PET-MAD-S 1.6, which only proposes structures, 2 runs (124 atoms): 373 to 546 s each on 4 vCPUs (AMD EPYC).", "a search for single sites' forms with the learned potential PET-OMat-S 1.0, which only proposes structures, 2 runs (124 atoms): 271 to 340 s each on 4 vCPUs (AMD EPYC).", "a r²SCAN relaxation in VASP, 3 runs (124 atoms): 877 to 1,024 s each on 32 vCPUs (AMD EPYC).", "a search for the guest's forms at a vacancy with the learned potential PET-MAD-S 1.6, which only proposes structures, 4 runs (125 atoms): 219 to 393 s each on 8 vCPUs (AMD EPYC, Intel Xeon).", "a search for the guest's forms at a vacancy with the learned potential PET-OMat-S 1.0, which only proposes structures, 2 runs (125 atoms): 209 to 222 s each on 8 vCPUs (AMD EPYC)."]}